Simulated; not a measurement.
{"material": "Fm-3m PaN(110) on F-43m TiCoSb(110)", "family": "metals on semiconductors and insulators", "design": {"substrate": "TiCoSb", "film": "PaN", "fit": 1}, "method": "One abrupt interface between two stoichiometric slabs in vacuum, at 0 K, with the film strained to the substrate. Indices are on the axes of each space group's standard setting. Each crystal was relaxed beforehand in r²SCAN+rVV10 in VASP. The learned potential PET-MAD ranked its faces and endings, and with D3 chose the arrangement, and but for magnetic metals and some other magnets set the film's thinning and inner displacements and each slab's far face, which DFT holds as they are. r²SCAN+rVV10 in our DFT code (PAW, 480 eV, dipole correction) relaxed up to 6 Å on each side of the interface, and the same atoms of each slab alone, for up to three pairs of endings. The values are those of the pair with the highest work of separation less the cost of its two cuts, which is the potential's less what the bare slabs gain in DFT. Band edges are those of the unstrained bulk crystals in HSE06, plus any spin–orbit shift from r²SCAN in VASP, lined up by the atoms' potentials in each slab's middle, and followed to the interface along any field there.", "check_against_measurements": {"summary": "The barriers were compared with published measurements on 249 pairs, whatever face was measured and with a pair's two barriers related by its measured gap, and were 0.45 eV off for electrons and 0.53 for holes (root mean square), with the largest misses on wide gaps. Their differences between two substrates under one metal beat predicting none, though for electrons only narrowly without the gaps of over 5 eV, but those between two metals on one substrate didn't: they were 0.44 eV off against 0.38, though 70% of those measured at 0.2 eV or more had the right sign. The works were compared with those of 62 pairs, mostly from liquid drops on ceramics or glass and then raised by 28% (the median by which the solid metals' calculated surface energies exceed their liquids' measured surface tensions), and were 0.76 J/m² too high on average, most of all on nitrides, SiC and diamond, and their differences were worse than predicting none (1.04 against 0.54 J/m²). The dipole is unchecked. Where two metals' barriers were calculated to differ by 0.65 eV or more, the measured difference was typically a third of that, so a ranking of metals is the calculation's, and may not hold in real contacts. The 25 electron barriers that were calculated at 0.6 eV or less, with 1.5 eV or more for holes, were 0.5 eV too low on average. About a fifth of the library was added after this comparison: most of its magnets, ordered alloys and semimetals, every crystal of over 24 atoms, and those with Pr, Nd or a noble gas. Eleven electron barriers with those metals, seven of them Cr's, were then 0.77 eV off, or 0.43 without Cr on BN, which was 2.2 eV too low. Three more were stopped unfinished.", "properties": {"electron barrier": {"bar": "missed, with an error in a change of substrate of 0.63 eV, against a bar of 0.40 and 1.31 for predicting no change", "least_change_taken_as_resolved": "0.65 eV"}, "hole barrier": {"bar": "missed, with an error in a change of substrate of 0.80 eV, against a bar of 0.40 and 1.71 for predicting no change", "least_change_taken_as_resolved": "0.8 eV"}}, "failed": {"a barrier's change between two metals on one substrate": "an error of 0.44 eV, against a bar of 0.40 and 0.38 for predicting no change", "work of separation": "an error in a change of 1.04 J/m², against a bar of 0.45 and 0.54 for predicting no change"}}, "known_limit": "Against measurements of liquid metals on crystals with a gap, this method's works of separation did worse than predicting no change. They are those of ideal, clean faces, and can be many times the measured ones, above all on diamond, SiC and nitrides. Our DFT code often warns that a k-mesh, which is shifted off Γ, lacks the crystal's symmetry. For 107 bulk crystals with that warning, the HSE06 gaps were within 0.1 eV of VASP's. Its effect on the slabs is untested.", "warnings": ["Nothing tests how far the two crystals would react in time, or whether this interface could be grown. Other faces, endings or oxygen contents can give very different values."], "caution": "Some of these results are doubtful; see the notes after them.", "substrate": {"formula": "TiCoSb", "space_group": "F-43m", "lattice_lengths_A": [5.84, 5.84, 5.84], "face": "(110)", "cells_in_the_ending": 1, "outer_planes_before_relaxing": "TiCoSb, TiCoSb at 2.1 Å", "on_the_relaxed_bare_face": "each element's outermost atom lies at a depth of 0.0 Å for Sb, 0.4 Å for Ti and 0.4 Å for Co", "hse06_gap_eV": 1.4, "r2scan_rvv10_gap_without_spin_orbit_coupling_eV": 1.21, "spin_orbit_coupling_included": true, "bare_ionisation_energy_eV": 4.84, "bare_electron_affinity_eV": 3.44}, "film": {"formula": "PaN", "space_group": "Fm-3m", "lattice_lengths_A": [4.935, 4.935, 4.935], "face": "(110)", "cells_in_the_ending": 1, "outer_planes_before_relaxing": "PaN, PaN at 1.7 Å", "on_the_relaxed_bare_face": "each element's outermost atom lies at a depth of 0.0 Å for Pa and 0.2 Å for N", "note": "The lattice lengths are the unstrained crystal's, and the bare levels the strained film's.", "bare_work_function_eV": 2.85}, "fit": "3 cells of PaN(110) on 2 of TiCoSb(110), with [1-1-2] along [001], in 48.2 Å² and 108 atoms; the film is strained by −3.4% and −3.4% in the plane and +4.4% along its normal", "values": {"electron_barrier_eV": 0.63, "hole_barrier_eV": 0.77, "work_of_separation_J_per_m2": 2.44, "shortest_distance_across_A": 2.06, "interface_dipole_eV": -1.22}, "standard_errors": {}, "definitions": {"electron_barrier_eV": "The substrate's conduction edge less the Fermi level.", "hole_barrier_eV": "The Fermi level less the substrate's valence edge.", "work_of_separation_J_per_m2": "The energy to part the interface into two relaxed slabs, with the film still strained.", "shortest_distance_across_A": "The shortest distance between an atom of the substrate and one of the film.", "interface_dipole_eV": "How far joining raises the film's levels against the substrate's, from where a common vacuum level puts them."}, "search": ["the learned potential PET-MAD, with D3's dispersion, relaxed 32 placings, and has a work of separation of 2.90 J/m² for this one", "TiCoSb ends, before relaxing and in one cell of its face, in TiCoSb, TiCoSb at 2.1 Å", "PaN ends, before relaxing and in one cell of its face, in PaN, PaN at 1.7 Å"], "other_endings": [], "bonding": "shortest distance across 2.06 Å (N–Ti, the film's atom first); contacts within 1.17 times their covalent radii and 0.7 Å of both atoms' shortest: N–Ti 2.1 per nm² at 2.06 Å, Pa–Co 6.2 per nm² at 2.55–3.41 Å, Pa–Ti 2.1 per nm² at 2.65 Å, Pa–Sb 6.2 per nm² at 3.05–3.42 Å", "structure": {"cell_A": [[0.0, 5.84, 0.0], [-8.258, 0.0, 0.0], [0.0, 0.0, 48.0]], "symbols": "Ti Co Sb Ti Co Sb Ti Co Sb Ti Co Sb Ti Co Sb Ti Co Sb Ti Co Sb Ti Co Sb Ti Co Sb Ti Co Sb Ti Co Sb Ti Co Sb Ti Co Sb Ti Co Sb Ti Co Sb Ti Co Sb Ti Co Sb Ti Co Sb Ti Co Sb Ti Co Sb Ti Co Sb Ti Co Sb Pa N Pa N Pa N Pa N Pa N Pa N Pa N Pa N Pa N Pa N Pa N Pa N Pa N Pa N Pa N Pa N Pa N Pa N Pa N Pa N Pa N", "substrate_atoms": 66, "positions_from_the_learned_potential_A": [[-4.13, 5.75, 7.31], [-2.07, 4.3, 7.34], [-4.13, 2.81, 6.99], [-2.06, 2.92, 9.15], [-4.13, 1.41, 9.22], [-2.07, 5.84, 9.27], [-4.13, 5.83, 11.3], [-2.07, 4.37, 11.31], [-4.13, 2.91, 11.26], [-2.06, 2.92, 13.33], [-4.13, 1.46, 13.33], [-2.06, 0.0, 13.33], [-4.13, 0.0, 15.4], [-2.06, 4.38, 15.4], [-4.13, 2.92, 15.4], [-2.06, 2.92, 17.46], [-4.13, 1.46, 17.46], [-2.06, 0.0, 17.46], [-4.13, 0.0, 19.53], [-2.06, 4.38, 19.53], [-4.13, 2.92, 19.53], [-2.06, 2.92, 21.59], [-4.13, 1.46, 21.59], [-2.06, 0.0, 21.59], [-4.14, 0.01, 23.63], [-2.07, 4.39, 23.65], [-4.12, 2.93, 23.63], [-2.01, 2.95, 25.71], [-4.16, 1.45, 25.64], [-2.13, 0.02, 25.7], [-4.11, 5.8, 28.04], [-2.05, 4.35, 27.7], [-4.11, 2.88, 27.63], [-0.0, 5.75, 7.31], [-6.2, 4.3, 7.34], [-0.0, 2.81, 6.99], [-6.19, 2.92, 9.15], [-0.0, 1.41, 9.22], [-6.2, 5.84, 9.27], [-8.26, 5.83, 11.3], [-6.2, 4.37, 11.31], [-0.0, 2.91, 11.26], [-6.19, 2.92, 13.33], [0.0, 1.46, 13.33], [-6.19, 0.0, 13.33], [0.0, 0.0, 15.4], [-6.19, 4.38, 15.4], [0.0, 2.92, 15.4], [-6.19, 2.92, 17.46], [0.0, 1.46, 17.46], [-6.19, 0.0, 17.46], [0.0, 0.0, 19.53], [-6.19, 4.38, 19.53], [0.0, 2.92, 19.53], [-6.19, 2.92, 21.59], [0.0, 1.46, 21.59], [-6.19, 0.0, 21.59], [-8.25, 0.0, 23.66], [-6.19, 4.37, 23.65], [-0.0, 2.93, 23.63], [-6.22, 2.88, 25.66], [-8.24, 1.45, 25.66], [-6.15, 5.8, 25.74], [-0.05, 5.81, 27.55], [-6.18, 4.42, 27.94], [-8.22, 2.81, 27.85], [-8.02, 5.77, 41.01], [-6.64, 1.88, 40.81], [-8.02, 2.85, 39.28], [-1.14, 0.92, 39.38], [-8.02, 5.77, 37.46], [-6.65, 1.88, 37.36], [-8.02, 2.85, 35.62], [-6.65, 4.79, 35.62], [-8.03, 5.78, 33.8], [-6.59, 1.84, 33.83], [-8.02, 2.83, 32.1], [-1.13, 0.91, 31.84], [-7.95, 5.74, 30.11], [-6.62, 1.82, 30.62], [-2.52, 1.88, 41.01], [-1.13, 3.83, 40.81], [-2.51, 4.8, 39.28], [-3.9, 2.86, 39.38], [-2.51, 1.87, 37.46], [-1.14, 3.83, 37.36], [-2.52, 4.79, 35.62], [-1.14, 0.9, 35.62], [-2.51, 1.89, 33.76], [-1.2, 3.88, 33.81], [-2.59, 4.86, 31.9], [-3.83, 2.84, 31.75], [-2.35, 1.94, 30.02], [-1.14, 3.83, 30.64], [-5.27, 3.83, 41.01], [-3.88, 5.78, 40.81], [-5.26, 0.91, 39.28], [-6.65, 4.81, 39.38], [-5.27, 3.82, 37.46], [-3.9, 5.77, 37.36], [-5.27, 0.9, 35.62], [-3.9, 2.85, 35.62], [-5.25, 3.81, 33.77], [-3.89, 5.77, 33.89], [-5.15, 0.87, 31.94], [-6.73, 4.87, 31.95], [-5.43, 3.78, 30.19], [-3.84, 0.05, 30.12]], "relaxed_positions_A": [[-4.13, 5.75, 7.31], [-2.07, 4.3, 7.34], [-4.13, 2.81, 6.99], [-2.06, 2.92, 9.15], [-4.13, 1.41, 9.22], [-2.07, 5.84, 9.27], [-4.13, 5.83, 11.3], [-2.07, 4.37, 11.31], [-4.13, 2.91, 11.26], [-2.06, 2.92, 13.33], [-4.13, 1.46, 13.33], [-2.06, 0.0, 13.33], [-4.13, 0.0, 15.4], [-2.06, 4.38, 15.4], [-4.13, 2.92, 15.4], [-2.06, 2.92, 17.46], [-4.13, 1.46, 17.46], [-2.06, 0.0, 17.46], [-4.13, 0.0, 19.53], [-2.06, 4.38, 19.53], [-4.13, 2.92, 19.53], [-2.06, 2.92, 21.59], [-4.13, 1.46, 21.59], [-2.06, 0.0, 21.59], [-4.13, 0.01, 23.65], [-2.06, 4.39, 23.67], [-4.12, 2.93, 23.65], [-2.02, 2.95, 25.74], [-4.13, 1.47, 25.67], [-2.14, 0.01, 25.74], [-4.14, 5.79, 28.13], [-2.06, 4.39, 27.79], [-4.12, 2.89, 27.66], [-0.0, 5.75, 7.31], [-6.2, 4.3, 7.34], [-0.0, 2.81, 6.99], [-6.19, 2.92, 9.15], [-0.0, 1.41, 9.22], [-6.2, 5.84, 9.27], [-8.26, 5.83, 11.3], [-6.2, 4.37, 11.31], [-0.0, 2.91, 11.26], [-6.19, 2.92, 13.33], [0.0, 1.46, 13.33], [-6.19, 0.0, 13.33], [0.0, 0.0, 15.4], [-6.19, 4.38, 15.4], [0.0, 2.92, 15.4], [-6.19, 2.92, 17.46], [0.0, 1.46, 17.46], [-6.19, 0.0, 17.46], [0.0, 0.0, 19.53], [-6.19, 4.38, 19.53], [0.0, 2.92, 19.53], [-6.19, 2.92, 21.59], [0.0, 1.46, 21.59], [-6.19, 0.0, 21.59], [-8.26, -0.0, 23.67], [-6.2, 4.37, 23.66], [-0.01, 2.93, 23.64], [-6.24, 2.91, 25.69], [-8.25, 1.45, 25.7], [-6.13, 5.83, 25.74], [-0.01, 5.81, 27.57], [-6.17, 4.42, 27.9], [-8.22, 2.84, 27.87], [-8.04, 5.75, 41.04], [-6.66, 1.86, 40.85], [-8.04, 2.83, 39.31], [-1.16, 0.9, 39.41], [-8.04, 5.75, 37.49], [-6.67, 1.86, 37.39], [-8.04, 2.83, 35.65], [-6.67, 4.77, 35.65], [-8.06, 5.75, 33.85], [-6.62, 1.81, 33.87], [-8.04, 2.81, 32.15], [-1.13, 0.87, 31.91], [-7.96, 5.7, 30.2], [-6.67, 1.76, 30.63], [-2.54, 1.86, 41.04], [-1.15, 3.81, 40.85], [-2.53, 4.78, 39.31], [-3.92, 2.84, 39.41], [-2.53, 1.86, 37.49], [-1.16, 3.81, 37.39], [-2.54, 4.77, 35.65], [-1.16, 0.88, 35.65], [-2.54, 1.86, 33.82], [-1.21, 3.83, 33.84], [-2.58, 4.82, 32.01], [-3.85, 2.82, 31.85], [-2.39, 1.9, 30.09], [-1.22, 3.76, 30.66], [-5.29, 3.81, 41.04], [-3.9, 5.76, 40.85], [-5.28, 0.89, 39.31], [-6.67, 4.79, 39.41], [-5.28, 3.8, 37.49], [-3.92, 5.75, 37.39], [-5.29, 0.88, 35.65], [-3.91, 2.83, 35.65], [-5.28, 3.8, 33.83], [-3.91, 5.74, 33.9], [-5.22, 0.86, 32.03], [-6.71, 4.83, 32.06], [-5.46, 3.76, 30.26], [-3.9, 0.05, 30.17]], "largest_force_eV_per_A": 0.036}, "notes_on_the_results": {"warnings": ["Alone, the slab of TiCoSb has states deep in its gap, as a face that isn't fully reconstructed does. Its bare levels, the dipole and the work may therefore be far from a real surface's, and so may the line-up where the crystals hardly bond."]}, "run_times": ["structure search with the learned potential PET-MAD and D3 (108 atoms): 182 s on 16 vCPUs (AMD EPYC).", "r²SCAN+rVV10 potentials and edges of a bulk crystal in our DFT code (3 atoms): 10 s on 16 vCPUs (Intel Xeon).", "HSE06 band edges of a bulk crystal in our DFT code (3 atoms): 9 s on 16 vCPUs (AMD EPYC).", "r²SCAN+rVV10 relaxation of a slab in our DFT code, 3 runs (42 to 108 atoms): 522 to 6,676 s each on 16 vCPUs (AMD EPYC, Intel Xeon).", "r²SCAN+rVV10 single point of a slab in our DFT code, 2 runs (42 to 108 atoms): 269 to 4,564 s each on 16 vCPUs (Intel Xeon).", "r²SCAN+rVV10 relaxation of a slab in our DFT code (66 atoms): 251 s on 16 vCPUs (Intel Xeon).", "r²SCAN+rVV10 single point of a slab in our DFT code (66 atoms): 83 s on 16 vCPUs (Intel Xeon)."]}